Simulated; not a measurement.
{"property": "nucleation of a metal on a surface: a small cluster, flat against heaped", "metal": "Nb", "atoms": 6, "substrate": "Ir(111)", "series": ["Nb clusters on Ir(111), by the number of atoms", "Clusters of 6 atoms on Ir(111), by the metal", "Clusters of 6 Nb atoms, by the substrate"], "slab": "The slab was cut from the bulk crystal, and its lowest 32 atoms are held. Its cell has 64 atoms.", "method": "Plane-wave PAW DFT, with a dipole correction, a 3×3 k-mesh and 0.15 eV of Gaussian smearing, from which the energies are extrapolated to none. r²SCAN+rVV10 (cutoff 570 eV) chose the structures. RPBE (420 eV) and PBEsol (420 eV) relaxed those again wherever they give a value, with no wider search. Each of these has its own lattice constant. In the DFT code each final energy had a search for lower electronic states with collinear spins, which doesn't try every magnetic order. There is no spin–orbit, zero-point or thermal term, and no vibrations were calculated. The free atom is in each method's lowest state, which needn't be the real atom's.", "search": "The learned potentials PET-MAD-S v1.6.0 and PET-OMat-S v1.0.0 (with D3) relaxed 200 random, grown and altered starts, and any that split or came within 4.3 Å of its periodic image was dropped. r²SCAN+rVV10 at 450 eV on a 2×2 k-mesh shifted off Γ began to relax 16 of their low structures, and went on with 5, of which 3 had the full settings. A potential also chose some of the relaxations' steps, but every structure here ends on DFT's own forces (at most 0.06 eV/Å, or 0.08 in the other relaxed methods).", "definitions": "A cluster is heaped if an atom sits on top of others, or stands over 1.2 Å above one and clearly further from the slab, so an upright one counts. Any other is called flat, and can be tilted, puckered or even three-dimensional. Either may be a saddle. One under which a bond of the slab has parted counts apart, as reacted. Reactions, alloying and defects weren't searched for. But for their difference, the energies are of the lower of flat and heaped, and a positive binding is a gain.", "known_errors": "This method missed our own marks against measurements. In r²SCAN+rVV10, dimers' binding on metals had a median error of 47% (0.09 eV; always guessing the measured median gives 34%), too strong in 6 of 14, with the right sign in 10 of 11 changes over 0.1 eV. Lone atoms' binding, nearly all on metals, had a median error of 26% (0.53 eV; always guessing the measured median gives 15%), too strong in 21 of 26, with the right sign in 48 of 62 changes over 0.1 eV. Whether the flat cluster of six is the lower gave the observed wetting in 50 of 59 pairs, and wrongly said 'wets' in 9 and 'does not wet' in 0, while guessing that metals alone are wetted gets 50. No nitride, silica or passivated face was among these. A search of twice the effort from another seed, on 25 random pairs of this sort, ended over 0.1 eV lower for 8 of 129 structures and as much higher for 1 (by at most 1.2 eV, or 11% of that one's binding against free atoms). It found 6 forms that the first hadn't, and missed 3. With a denser mesh (and a metal one layer thicker) or a wider sheet, the binding per atom of 12 clusters of four against free atoms moved by at most 0.09 eV (2%). Heaped less flat moved by at most 0.11 eV (10% of its mean size), but for one case whose new search missed the lowest heap, by 2.0 eV.", "doubts": ["Some of these results are doubtful; see the notes after them."], "energies_eV": {"heaped less flat, for the whole cluster (positive if flat is lower)": {"r²SCAN+rVV10": 1.42, "RPBE": 0.99, "PBEsol": 1.09}, "binding per atom, against lone adatoms": {"r²SCAN+rVV10": -0.33, "RPBE": -0.32, "PBEsol": -0.26}, "binding of the last atom, against a lone adatom": {"r²SCAN+rVV10": -0.23, "RPBE": -0.3, "PBEsol": -0.22}, "energy per atom over the bulk metal": {"r²SCAN+rVV10": 0.0, "RPBE": 0.13, "PBEsol": 0.18}, "binding per atom, against free atoms": {"r²SCAN+rVV10": 6.76, "RPBE": 6.25, "PBEsol": 7.52}, "binding against two clusters, of 4 and 2 atoms": {"r²SCAN+rVV10": 0.03, "RPBE": -0.05, "PBEsol": 0.12}, "binding against two clusters, of 3 and 3 atoms": {"r²SCAN+rVV10": 0.18, "RPBE": 0.02, "PBEsol": 0.22}}, "agreement_on_the_sign": {"heaped less flat, for the whole cluster (positive if flat is lower)": "all 3 methods agree", "binding per atom, against lone adatoms": "all 3 methods agree"}, "structures_in_r²SCAN+rVV10": {"surface_cell_ang": [[10.84, 0.0], [5.42, 9.39]], "flat": {"shape": "planar", "raised_atoms": 0, "distances_between_neighbours_ang": [2.81, 2.81, 2.81, 2.83, 2.83, 2.83, 2.83, 2.83, 2.83], "each_atom's_nearest_in_the_slab_ang": ["Ir 2.49, Ir 2.52, Ir 2.53", "Ir 2.66, Ir 2.66, Ir 2.66", "Ir 2.66, Ir 2.66, Ir 2.66", "Ir 2.49, Ir 2.52, Ir 2.53", "Ir 2.66, Ir 2.66, Ir 2.66", "Ir 2.49, Ir 2.52, Ir 2.53"], "heights_over_the_clean_slab's_highest_atom_but_H_ang": [2.02, 2.28, 2.28, 2.02, 2.28, 2.02], "largest_move_of_a_slab_atom_but_H_ang": 0.18, "bader_charge_e": 4.18, "atoms'_Hirshfeld_moments_muB": [0.8, 0.8, 0.8, 0.8, 0.8, 0.7], "moment_of_the_cell_muB": 4.8, "work_function_eV": 3.67, "binding_within_the_cluster_lifted_off_and_frozen_eV": 14.67, "binding_of_that_frozen_cluster_to_the_slab_eV": 25.89, "distance_to_its_periodic_image_ang": 5.2, "atoms_from_its_middle_ang": ["Nb 0.01 -3.25 -0.13", "Nb 0.00 1.62 0.13", "Nb -1.41 -0.81 0.13", "Nb -2.82 1.63 -0.13", "Nb 1.40 -0.81 0.13", "Nb 2.82 1.62 -0.13"], "nearest_slab_atoms_ang": ["Ir 4.12 2.38 -2.11", "Ir 0.00 -4.76 -2.11", "Ir -4.12 2.38 -2.11", "Ir 1.40 -2.36 -2.03", "Ir 2.75 -0.04 -2.03", "Ir -1.35 2.40 -2.03", "Ir 1.34 2.40 -2.03", "Ir -2.75 -0.03 -2.03", "Ir -1.40 -2.36 -2.03", "Ir 0.00 0.00 -1.98"]}, "heaped": {"shape": "three-dimensional", "raised_atoms": 1, "distances_between_neighbours_ang": [2.6, 2.6, 2.62, 2.62, 2.93, 2.93, 3.0, 3.0, 3.0, 3.01], "each_atom's_nearest_in_the_slab_ang": ["Ir 2.59, Ir 2.60, Ir 2.67", "Ir 2.53, Ir 2.58, Ir 2.61", "Ir 2.53, Ir 2.58, Ir 2.61", "Ir 2.59, Ir 2.60, Ir 2.67", "Ir 3.90", "Ir 2.42, Ir 2.42, Ir 2.60"], "heights_over_the_clean_slab's_highest_atom_but_H_ang": [2.15, 2.15, 2.15, 2.15, 3.7, 1.96], "largest_move_of_a_slab_atom_but_H_ang": 0.29, "bader_charge_e": 3.82, "atoms'_Hirshfeld_moments_muB": [0.2, -0.1, -0.1, 0.2, -0.1, 0.1], "moment_of_the_cell_muB": 0.1, "work_function_eV": 3.43, "binding_within_the_cluster_lifted_off_and_frozen_eV": 16.17, "binding_of_that_frozen_cluster_to_the_slab_eV": 22.98, "distance_to_its_periodic_image_ang": 5.5, "atoms_from_its_middle_ang": ["Nb 1.44 0.90 -0.22", "Nb -2.61 -0.23 -0.22", "Nb -1.10 2.37 -0.22", "Nb -0.06 -1.70 -0.22", "Nb -0.60 0.35 1.32", "Nb 2.93 -1.69 -0.42"], "nearest_slab_atoms_ang": ["Ir 4.18 -0.77 -2.27", "Ir 2.76 -3.24 -2.27", "Ir 0.06 1.58 -2.32", "Ir -1.34 -0.84 -2.32", "Ir -2.67 1.54 -2.09", "Ir 0.03 -3.21 -2.33", "Ir 2.80 1.58 -2.33", "Ir 1.37 -0.79 -2.29", "Ir -4.04 -0.81 -2.33", "Ir -1.32 3.90 -2.33"]}}, "lone_adatom": {"binding_against_the_free_atom_eV": {"r²SCAN+rVV10": 7.09, "RPBE": 6.58, "PBEsol": 7.79}, "in_r²SCAN+rVV10": {"each_atom's_nearest_in_the_slab_ang": ["Ir 2.40, Ir 2.40, Ir 2.40"], "heights_over_the_clean_slab's_highest_atom_but_H_ang": [1.82], "largest_move_of_a_slab_atom_but_H_ang": 0.15, "bader_charge_e": 1.2, "atoms'_Hirshfeld_moments_muB": [0.0], "moment_of_the_cell_muB": 0.0, "work_function_eV": 4.34}}, "free_atom's_unpaired_electrons": {"r²SCAN+rVV10": 5.0, "RPBE": 5.0, "PBEsol": 5.0}, "bulk_metal_cohesive_energy_eV": {"r²SCAN+rVV10": 6.76, "RPBE": 6.39, "PBEsol": 7.7}, "clean_slab_in_r²SCAN+rVV10": {"work_function_eV": 5.57}, "other_runs": "Those of the lone adatom, the clean slab and the other references are in this pair's record of two atoms, and each smaller cluster's in its own.", "notes_on_the_results": {"doubts": ["The program questioned the state or energy of the heaped cluster of 5 in r²SCAN+rVV10 (unconfirmed_state), the heaped cluster in r²SCAN+rVV10 (unconfirmed_state) and the free atom in PBEsol (fractionally_occupied_shell)."]}, "run_times": ["search for a cluster's structures on the learned potential PET-MAD-S v1.6.0 (70 atoms): 565 s on 8 vCPUs (AMD EPYC).", "search for a cluster's structures on the learned potential PET-OMat-S v1.0.0 (70 atoms): 285 s on 8 vCPUs (AMD EPYC).", "r²SCAN+rVV10 points of a first look at a cluster (first steps chosen on PET-MAD-S v1.6.0, corrected to them), in the DFT code, 9 runs (70 atoms): 18 to 29 s each on one H100.", "r²SCAN+rVV10 points of a first look at a cluster (first steps chosen on PET-OMat-S v1.0.0, corrected to them), in the DFT code, 7 runs (70 atoms): 16 to 34 s each on one H100.", "r²SCAN+rVV10 points that relax a cluster, with the search for lower states (first steps chosen on PET-MAD-S v1.6.0, corrected to them), in the DFT code, 3 runs (70 atoms): 210 to 281 s each on one H100.", "RPBE points that relax a cluster, with the search for lower states (first steps chosen on PET-MAD-S v1.6.0, corrected to them), in the DFT code, 2 runs (70 atoms): 33 to 57 s each on one H100.", "PBEsol points that relax a cluster, with the search for lower states (first steps chosen on PET-MAD-S v1.6.0, corrected to them), in the DFT code, 2 runs (70 atoms): 34 to 55 s each on one H100.", "r²SCAN+rVV10 single points of a cluster lifted off its slab, with the search for lower states, in the DFT code, 2 runs (6 atoms): 26 to 33 s each on one H100."]}